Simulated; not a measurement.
{"formula": "LiLuF4", "space_group": "I4_1/a", "property": "the elastic constants, and the bulk, shear and Young's moduli", "method": {"name": "small strains, starting from the crystal as relaxed in BEEF-vdW", "program": "VASP 6.6.1", "run_in": "BEEF-vdW", "as_run": ["VASP strained the relaxed crystal, in BEEF-vdW."], "in_general": "The cell is strained slightly along each independent direction, its atoms are relaxed, and the elastic constants are read from the stresses, in the ground state's own method and magnetic order. The moduli are Hill's means for a dense polycrystal at 0 K. They say how a perfect crystal gives at first, and nothing of when it yields or breaks. Our DFT code, VASP or ABINIT gives the forces and stresses, and our own scripts fit the constants to them. Outside our DFT code they also relax the atoms, and they correct VASP's stress for its cutoff."}, "notes": ["VASP strained the relaxed crystal, in BEEF-vdW."], "structure": {"origin_choice": 2, "cell": {"a": 5.216, "c": 10.773}, "sites": [["Li", "4a", 0, 0.25, 0.125], ["Lu", "4b", 0, 0.25, 0.625], ["F", "16f", 0.1675, 0.0336, 0.7947]], "relaxed_in": "BEEF-vdW", "starting_structure": "a guess, made by putting other elements into another crystal's structure, and relaxing or resizing it with learned potentials"}, "values": {"bulk_modulus_in_GPa": 79, "shear_modulus_in_GPa": 35, "Young's_modulus_in_GPa": 92}, "notes_on_the_results": {"notes": ["Elastic constants in GPa (atoms relaxed under strains of about 1%, x along a and y in the plane of a and b): C₁₁ = 126, C₁₂ = 48.9, C₁₃ = 54.4, C₃₃ = 146, C₄₄ = 37.6, C₆₆ = 27.2, C₁₆ = 10.7.", "A polycrystal, by Hill's mean: bulk modulus 79.1 GPa, shear modulus 35.2 GPa, Young's modulus 92.0 GPa, Poisson's ratio 0.31."]}, "run_times": {"this_calculation": ["The learned potential PET-OMat, finite-difference Hessian to precondition DFT's relaxation, 5 runs (12 atoms): 9 to 12 s each on 4 vCPUs (Intel Xeon), summing to 49 s.", "VASP, BEEF-vdW relaxation in a fixed cell for the elastic constants, 5 runs (12 atoms, 128 k-points): from 4.6 min (2 steps) to 15 min (4 steps) on 16 vCPUs (AMD EPYC), summing to 44 min.", "Together these used 12 vCPU-hours."]}}